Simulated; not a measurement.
{"formula": "Ta4CTe8", "space_group": "Pbam", "property": "orbital make-up of the electronic states", "method": {"name": "r²SCAN+rVV10, with Löwdin's projections of the states", "program": "our DFT code", "known_error": "In our tests on 61 crystals, our DFT code and VASP agreed within 0.05 eV on a centre and 1 point on a share nine times in ten, but another choice of orbitals often changes a share by 10 to 60% of itself, and typically moves a centre by 0.1 eV, or by 0.3 for an early metal's d and 0.7 for a metal's p."}, "notes": ["Our DFT code projects the states on free atoms' orbitals, made orthogonal by Löwdin's method, and our own script averages over energy, so counts and shares are approximate.", "A shell's centre is the mean energy of the middle 80% of its filled states, over all its element's atoms, and its marks are the means around their 10% and 90% points. Its count includes its share of the bonds, so a formally empty shell has one too.", "Energies are from the Fermi level, and states are counted down to −17 eV. A shell may have gaps between its marks, so its centre is a mean and needn't be a level. Weight in a distant band can pull a mark far out, and the centre too.", "Densities of states are of both spins, and are converged to about 5%, except beside narrow peaks and in dips. Those at the Fermi level are averaged over about 0.1 eV, so beside a steep edge they take in its tail.", "The rest of the states lies in shells that aren't named, such as most elements' outer s, or in no orbital, as between the atoms. Most metals' empty p shells aren't projected on, so their neighbours' counts and shares take in part of that weight.", "These states are calculated without spin–orbit coupling, which would split Ta 5d and Te 5p."], "values": {"filled_shells": {"Ta 5d": {"electrons_per_atom": 4.0, "centre_eV": -3.26, "lower_mark_eV": null, "upper_mark_eV": -0.9}, "C 2p": {"electrons_per_atom": 3.3, "centre_eV": -5.04, "lower_mark_eV": -6.5, "upper_mark_eV": -3.3}, "Te 5s": {"electrons_per_atom": 1.8, "centre_eV": -11.61, "lower_mark_eV": -13.1, "upper_mark_eV": -7.0}, "Te 5p": {"electrons_per_atom": 4.1, "centre_eV": -3.31, "lower_mark_eV": -5.9, "upper_mark_eV": -1.3}}, "states_at_the_fermi_level_per_eV_per_atom": 0.33, "mean_states_per_eV_per_atom_in_ranges_from_the_fermi_level": {"−1.5 to 0 eV": 0.4, "−0.3 to 0 eV": 0.3, "0 to 0.3 eV": 0.3, "0 to 1.5 eV": 0.44}, "shares_at_the_fermi_level_percent": {"Ta 5d": 48, "Te 5p": 46, "C 2p": 2, "Te 5s": 1, "the rest": 3}, "states_at_the_fermi_level_per_eV_per_atom_of_its_element": {"Ta 5d": 0.52, "C 2p": 0.066, "Te 5s": 0.007, "Te 5p": 0.25}}, "structure": {"cell": {"a": 11.18, "b": 16.824, "c": 3.576}, "sites": [["Ta", "4g", 0.1574, 0.0723, 0], ["Ta", "4h", 0.0772, 0.9308, 0.5], ["C", "2a", 0, 0, 0], ["Te", "4g", 0.1216, 0.6721, 0], ["Te", "4g", 0.2081, 0.8285, 0], ["Te", "4h", 0.087, 0.189, 0.5], ["Te", "4h", 0.1904, 0.494, 0.5]], "relaxed_in": "r²SCAN+rVV10", "starting_structure": "a guess, made by putting other elements into another crystal's structure, and relaxing or resizing it with learned potentials"}, "ground_state": {"method": "r²SCAN+rVV10", "program": "our DFT code", "energy_above_hull_meV_per_atom": 0, "magnetic_order": "none"}, "notes_on_the_results": {"notes": ["Part of Ta 5d lies far down, among the s bands, which pull its lower mark down to −8.4 eV, so that isn't given as a value.", "Within 1.5 eV of the Fermi level the density of states, per eV and atom and averaged over about 0.1 eV, is highest (0.83) at +1.45 eV. Within 1.5 eV of the Fermi level it is lowest (0.19) at +0.40 eV."]}, "run_times": {"this_property": ["Our DFT code, r²SCAN+rVV10 single point with density of states (26 atoms, 120 k-points, 432-point k-mesh for the density of states): 3.9 min on 16 vCPUs (Intel Xeon)."]}}